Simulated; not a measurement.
{"material": "R-3m Bi₂Te₃(0001) on Fm-3m MgSe(100)", "family": "junctions of semiconductors and insulators", "design": {"substrate": "MgSe", "film": "Bi2Te3", "fit": 1}, "method": "One abrupt interface between two stoichiometric slabs in vacuum, at 0 K, with the film strained to the substrate. Indices are on the axes of each space group's standard setting. Each crystal was relaxed beforehand in r²SCAN+rVV10 in VASP. The learned potential PET-MAD ranked its faces and endings, and with D3 chose the arrangement, and but for magnetic metals and some other magnets set the film's thinning and inner displacements and each slab's far face, which DFT holds as they are. r²SCAN+rVV10 in our DFT code (PAW, 480 eV, dipole correction) relaxed up to 6 Å on each side of the interface, and the same atoms of each slab alone, for up to three pairs of endings. The values are those of the pair with the highest work of separation less the cost of its two cuts, which is the potential's. Band edges are those of the unstrained bulk crystals in HSE06, plus any spin–orbit shift, lined up by the atoms' potentials in each slab's middle, and followed to the interface along any field there. The spin–orbit shifts of Bi₂Te₃ are HSE06's own, on that build. They're how far the whole zone's edges move, against the mean potential, when the coupling is turned on. The spin–orbit shifts of MgSe are from r²SCAN in VASP.", "check_against_measurements": {"summary": "The valence offsets were compared with published measurements on 103 pairs, whatever face was measured, and the conduction offsets on 40, many of them derived from measured gaps. They were 0.91 and 0.93 eV off (root mean square). Half of the valence offsets were within 0.38 eV, but 19 missed by over 1 eV, and the worst by 3.9 eV. Sorted afterwards, those with a face that is said to be made neutral by a partly filled plane, or with a warning of a field, did no better than predicting no change, and those with a gap of over 6 eV were about 1.2 eV off. The work and the dipole are unchecked. About a fifth of the library was added after this comparison: most of its magnets, ordered alloys and semimetals, every crystal of over 24 atoms, and those with Pr, Nd or a noble gas.", "properties": {"valence offset": {"bar": "missed, with a mean error in a change of 0.92 eV, against a bar of 0.35 and 1.76 for predicting no change", "least_change_taken_as_resolved": "0.95 eV"}, "conduction offset": {"bar": "missed, with a mean error in a change of 0.70 eV, against a bar of 0.35 and 1.42 for predicting no change", "least_change_taken_as_resolved": "0.95 eV"}}}, "known_limit": "Our DFT code often warns that a k-mesh, which is shifted off Γ, lacks the crystal's symmetry. For 107 bulk crystals with that warning, the HSE06 gaps were within 0.1 eV of VASP's. Its effect on the slabs is untested.", "warnings": ["Nothing tests how far the two crystals would react in time, or whether this interface could be grown. Other faces, endings or oxygen contents can give very different values."], "caution": "Some of these results are doubtful; see the notes after them.", "substrate": {"formula": "MgSe", "space_group": "Fm-3m", "lattice_lengths_A": [5.451, 5.451, 5.451], "face": "(100)", "cells_in_the_ending": 1, "outer_planes_before_relaxing": "MgSe, MgSe at 2.7 Å", "on_the_relaxed_bare_face": "each element's outermost atom lies at a depth of 0.0 Å for Se and 0.2 Å for Mg", "hse06_gap_eV": 2.54, "r2scan_rvv10_gap_without_spin_orbit_coupling_eV": 2.47, "spin_orbit_coupling_included": true, "bare_ionisation_energy_eV": 5.51, "bare_electron_affinity_eV": 2.97}, "film": {"formula": "Bi2Te3", "space_group": "R-3m", "lattice_lengths_A": [4.393, 4.393, 31.582], "face": "(0001)", "cells_in_the_ending": 1, "outer_planes_before_relaxing": "Te, Bi at 1.7 Å", "on_the_relaxed_bare_face": "each element's outermost atom lies at a depth of 0.0 Å for Te and 1.7 Å for Bi", "note": "The lattice lengths are the unstrained crystal's, and the bare levels the strained film's.", "hse06_gap_eV": 0.08, "r2scan_rvv10_gap_without_spin_orbit_coupling_eV": 0.72, "spin_orbit_coupling_included": true, "bare_ionisation_energy_eV": 5.34, "bare_electron_affinity_eV": 5.26}, "fit": "7 cells of Bi₂Te₃(0001) on 8 of MgSe(100), with [10-10] along [011], in 118.9 Å² and 217 atoms; the film is strained by +1.3% and +0.3% in the plane and −0.9% along its normal", "values": {"valence_offset_eV": 0.11, "conduction_offset_eV": -2.34, "work_of_separation_J_per_m2": 0.32, "shortest_distance_across_A": 3.28, "interface_dipole_eV": -0.05, "alignment": "between types I and II, as the two valence edges are nearly level"}, "standard_errors": {}, "definitions": {"valence_offset_eV": "The film's valence edge less the substrate's.", "conduction_offset_eV": "The film's conduction edge less the substrate's.", "work_of_separation_J_per_m2": "The energy to part the interface into two relaxed slabs, with the film still strained.", "shortest_distance_across_A": "The shortest distance between an atom of the substrate and one of the film.", "interface_dipole_eV": "How far joining raises the film's levels against the substrate's, from where a common vacuum level puts them."}, "search": ["the learned potential PET-MAD, with D3's dispersion, relaxed 32 placings, and has a work of separation of 0.36 J/m² for this one", "MgSe ends, before relaxing and in one cell of its face, in MgSe, MgSe at 2.7 Å", "Bi₂Te₃ ends, before relaxing and in one cell of its face, in Te, Bi at 1.7 Å"], "other_endings": [], "bonding": "shortest distance across 3.28 Å (Te–Mg, the film's atom first); contacts within 1.17 times their covalent radii and 0.7 Å of both atoms' shortest: none", "structure": {"cell_A": [[-7.709, 0.0, 0.0], [-3.854, -15.418, 0.0], [0.0, 0.0, 61.44]], "symbols": "Mg Se Mg Se Mg Se Mg Se Mg Se Mg Se Mg Se Mg Se Mg Se Mg Se Mg Se Mg Se Mg Se Mg Se Mg Se Mg Se Mg Se Mg Se Mg Se Mg Se Mg Se Mg Se Mg Se Mg Se Mg Se Mg Se Mg Se Mg Se Mg Se Mg Se Mg Se Mg Se Mg Se Mg Se Mg Se Mg Se Mg Se Mg Se Mg Se Mg Se Mg Se Mg Se Mg Se Mg Se Mg Se Mg Se Mg Se Mg Se Mg Se Mg Se Mg Se Mg Se Mg Se Mg Se Mg Se Mg Se Te Bi Te Bi Te Te Bi Te Bi Te Te Bi Te Bi Te Te Bi Te Bi Te Te Bi Te Bi Te Te Bi Te Bi Te Te Bi Te Bi Te Te Bi Te Bi Te Te Bi Te Bi Te Te Bi Te Bi Te Te Bi Te Bi Te Te Bi Te Bi Te Te Bi Te Bi Te Te Bi Te Bi Te Te Bi Te Bi Te Te Bi Te Bi Te Te Bi Te Bi Te Te Bi Te Bi Te Te Bi Te Bi Te Te Bi Te Bi Te Te Bi Te Bi Te", "substrate_atoms": 112, "positions_from_the_learned_potential_A": [[-7.7, -7.71, 6.97], [-5.78, -9.64, 6.75], [-5.78, -9.64, 9.49], [-7.71, -7.71, 9.6], [-7.71, -7.71, 12.28], [-5.78, -9.64, 12.28], [-5.78, -9.64, 15.01], [-7.71, -7.71, 15.01], [-7.71, -7.71, 17.73], [-5.78, -9.64, 17.73], [-5.77, -9.63, 20.51], [-7.71, -7.71, 20.42], [-7.71, -11.54, 23.09], [-5.78, -9.63, 23.22], [-7.7, -3.86, 6.97], [-5.78, -5.79, 6.75], [-5.78, -5.78, 9.49], [-7.71, -3.86, 9.6], [-7.71, -3.85, 12.28], [-5.78, -5.78, 12.28], [-5.78, -5.78, 15.01], [-7.71, -3.85, 15.01], [-7.71, -3.85, 17.73], [-5.78, -5.78, 17.73], [-5.76, -5.78, 20.5], [-7.71, -3.85, 20.41], [-7.71, -7.69, 23.03], [-5.78, -5.78, 23.22], [-7.7, -0.0, 6.97], [-5.78, -1.93, 6.75], [-5.78, -1.93, 9.49], [-0.0, -0.0, 9.6], [-7.71, -0.0, 12.28], [-5.78, -1.93, 12.28], [-5.78, -1.93, 15.01], [-7.71, -0.0, 15.01], [-7.71, -0.0, 17.73], [-5.78, -1.93, 17.73], [-5.77, -1.92, 20.5], [-11.56, -15.42, 20.43], [-7.71, -3.85, 23.02], [-5.78, -1.92, 23.22], [-3.85, -7.71, 6.97], [-9.63, -9.64, 6.75], [-9.64, -9.64, 9.49], [-3.86, -7.71, 9.6], [-3.85, -7.71, 12.28], [-9.64, -9.64, 12.28], [-9.64, -9.64, 15.01], [-3.85, -7.71, 15.01], [-3.85, -7.71, 17.73], [-9.64, -9.64, 17.73], [-9.64, -9.63, 20.51], [-3.85, -7.71, 20.45], [-3.86, -11.57, 23.12], [-9.63, -9.63, 23.22], [-3.85, -3.86, 6.97], [-1.92, -5.79, 6.75], [-1.93, -5.78, 9.49], [-3.86, -3.86, 9.6], [-3.85, -3.85, 12.28], [-1.93, -5.78, 12.28], [-1.93, -5.78, 15.01], [-3.85, -3.85, 15.01], [-3.85, -3.85, 17.73], [-1.93, -5.78, 17.73], [-1.94, -5.78, 20.5], [-3.85, -3.85, 20.45], [-3.85, -7.71, 23.15], [-1.92, -5.78, 23.21], [-3.85, -0.0, 6.97], [-1.92, -1.93, 6.75], [-1.93, -1.93, 9.49], [-3.86, -0.0, 9.6], [-3.85, -0.0, 12.28], [-1.93, -1.93, 12.28], [-1.93, -1.93, 15.01], [-3.85, -0.0, 15.01], [-3.85, -0.0, 17.73], [-1.93, -1.93, 17.73], [-1.94, -1.92, 20.5], [-7.71, -15.41, 20.45], [-3.85, -3.84, 23.15], [-1.92, -1.93, 23.21], [-7.7, -11.57, 6.97], [-5.78, -13.5, 6.75], [-5.78, -13.49, 9.49], [-7.71, -11.57, 9.6], [-7.71, -11.56, 12.28], [-5.78, -13.49, 12.28], [-5.78, -13.49, 15.01], [-7.71, -11.56, 15.01], [-7.71, -11.56, 17.73], [-5.78, -13.49, 17.73], [-5.78, -13.49, 20.51], [-7.71, -11.56, 20.44], [-7.71, -15.4, 23.14], [-5.78, -13.49, 23.22], [-3.85, -11.57, 6.97], [-9.63, -13.5, 6.75], [-9.64, -13.49, 9.49], [-3.86, -11.57, 9.6], [-3.85, -11.56, 12.28], [-9.64, -13.49, 12.28], [-9.64, -13.49, 15.01], [-3.85, -11.56, 15.01], [-3.85, -11.56, 17.73], [-9.64, -13.49, 17.73], [-9.63, -13.48, 20.51], [-3.85, -11.56, 20.44], [-0.0, -0.0, 23.06], [-9.64, -13.48, 23.22], [-5.09, -5.93, 54.69], [-6.38, -8.13, 53.0], [-7.68, -5.93, 50.95], [-5.12, -5.92, 48.93], [-6.41, -8.13, 47.23], [-7.68, -5.93, 44.24], [-8.97, -8.13, 42.54], [-6.4, -8.13, 40.51], [-7.69, -5.92, 38.49], [-8.98, -8.13, 36.79], [-6.4, -8.13, 33.8], [-7.69, -5.93, 32.1], [-5.16, -5.93, 30.06], [-6.41, -8.13, 28.05], [-7.73, -5.94, 26.39], [-8.94, -8.13, 54.69], [-10.23, -10.33, 53.0], [-3.82, -8.13, 50.95], [-8.98, -8.13, 48.93], [-10.27, -10.33, 47.23], [-3.83, -8.13, 44.24], [-5.12, -10.33, 42.54], [-10.26, -10.33, 40.51], [-3.84, -8.13, 38.49], [-5.13, -10.33, 36.79], [-10.25, -10.33, 33.8], [-3.83, -8.13, 32.1], [-8.97, -8.12, 30.09], [-10.25, -10.34, 28.03], [-3.86, -8.09, 26.35], [-8.94, -12.53, 54.69], [-10.23, -14.73, 53.0], [-3.82, -12.53, 50.95], [-8.98, -12.53, 48.93], [-10.27, -14.74, 47.23], [-3.83, -12.54, 44.24], [-5.12, -14.74, 42.54], [-10.26, -14.74, 40.51], [-3.84, -12.53, 38.49], [-5.13, -14.74, 36.79], [-10.25, -14.74, 33.8], [-3.83, -12.53, 32.1], [-8.99, -12.52, 30.07], [-10.26, -14.74, 28.04], [-3.87, -12.46, 26.35], [-5.09, -10.33, 54.69], [-6.38, -12.53, 53.0], [-7.68, -10.33, 50.95], [-5.12, -10.33, 48.93], [-6.41, -12.53, 47.23], [-7.68, -10.33, 44.24], [-8.97, -12.53, 42.54], [-6.4, -12.54, 40.51], [-7.69, -10.33, 38.49], [-8.98, -12.53, 36.79], [-6.4, -12.54, 33.8], [-7.69, -10.33, 32.1], [-5.15, -10.35, 30.07], [-6.4, -12.53, 28.04], [-7.73, -10.39, 26.37], [-5.09, -1.52, 54.69], [-6.38, -3.72, 53.0], [-7.68, -1.52, 50.95], [-5.12, -1.52, 48.93], [-6.41, -3.72, 47.23], [-7.68, -1.52, 44.24], [-1.26, -3.72, 42.54], [-6.4, -3.73, 40.51], [-7.69, -1.52, 38.49], [-1.27, -3.72, 36.79], [-6.4, -3.73, 33.8], [-7.69, -1.52, 32.1], [-5.16, -1.51, 30.06], [-6.41, -3.72, 28.06], [-7.73, -1.47, 26.38], [-5.09, -14.74, 54.69], [-2.53, -1.52, 53.0], [-7.68, -14.74, 50.95], [-5.12, -14.73, 48.93], [-2.56, -1.52, 47.23], [-7.68, -14.74, 44.24], [-5.12, -1.52, 42.54], [-2.55, -1.52, 40.51], [-7.69, -14.73, 38.49], [-5.13, -1.52, 36.79], [-2.54, -1.52, 33.8], [-7.69, -14.74, 32.1], [-5.13, -14.75, 30.08], [-2.54, -1.51, 28.03], [-7.72, -14.79, 26.35], [-1.23, -3.72, 54.69], [-2.53, -5.92, 53.0], [-3.82, -3.72, 50.95], [-1.27, -3.72, 48.93], [-2.56, -5.93, 47.23], [-3.83, -3.73, 44.24], [-5.12, -5.93, 42.54], [-2.55, -5.93, 40.51], [-3.84, -3.72, 38.49], [-5.13, -5.93, 36.79], [-2.54, -5.93, 33.8], [-3.83, -3.72, 32.1], [-1.26, -3.73, 30.09], [-2.55, -5.93, 28.03], [-3.85, -3.74, 26.35]], "relaxed_positions_A": [[-7.7, -7.71, 6.97], [-5.78, -9.64, 6.75], [-5.78, -9.64, 9.49], [-7.71, -7.71, 9.6], [-7.71, -7.71, 12.28], [-5.78, -9.64, 12.28], [-5.78, -9.64, 15.01], [-7.71, -7.71, 15.01], [-7.71, -7.71, 17.73], [-5.78, -9.64, 17.73], [-5.77, -9.64, 20.5], [-7.71, -7.71, 20.43], [-7.71, -11.56, 23.07], [-5.78, -9.63, 23.26], [-7.7, -3.86, 6.97], [-5.78, -5.79, 6.75], [-5.78, -5.78, 9.49], [-7.71, -3.86, 9.6], [-7.71, -3.85, 12.28], [-5.78, -5.78, 12.28], [-5.78, -5.78, 15.01], [-7.71, -3.85, 15.01], [-7.71, -3.85, 17.73], [-5.78, -5.78, 17.73], [-5.77, -5.78, 20.5], [-7.71, -3.85, 20.42], [-7.71, -7.7, 23.03], [-5.78, -5.78, 23.25], [-7.7, -0.0, 6.97], [-5.78, -1.93, 6.75], [-5.78, -1.93, 9.49], [-0.0, -0.0, 9.6], [-7.71, 0.0, 12.28], [-5.78, -1.93, 12.28], [-5.78, -1.93, 15.01], [-7.71, 0.0, 15.01], [-7.71, 0.0, 17.73], [-5.78, -1.93, 17.73], [-5.77, -1.92, 20.5], [-11.56, -15.42, 20.43], [-7.71, -3.85, 23.02], [-5.78, -1.93, 23.25], [-3.85, -7.71, 6.97], [-9.63, -9.64, 6.75], [-9.64, -9.64, 9.49], [-3.86, -7.71, 9.6], [-3.85, -7.71, 12.28], [-9.64, -9.64, 12.28], [-9.64, -9.64, 15.01], [-3.85, -7.71, 15.01], [-3.85, -7.71, 17.73], [-9.64, -9.64, 17.73], [-9.64, -9.63, 20.5], [-3.85, -7.71, 20.45], [-3.85, -11.57, 23.09], [-9.63, -9.63, 23.25], [-3.85, -3.86, 6.97], [-1.92, -5.79, 6.75], [-1.93, -5.78, 9.49], [-3.86, -3.86, 9.6], [-3.85, -3.85, 12.28], [-1.93, -5.78, 12.28], [-1.93, -5.78, 15.01], [-3.85, -3.85, 15.01], [-3.85, -3.85, 17.73], [-1.93, -5.78, 17.73], [-1.93, -5.78, 20.5], [-3.85, -3.85, 20.45], [-3.85, -7.71, 23.11], [-1.92, -5.78, 23.24], [-3.85, -0.0, 6.97], [-1.92, -1.93, 6.75], [-1.93, -1.93, 9.49], [-3.86, -0.0, 9.6], [-3.85, 0.0, 12.28], [-1.93, -1.93, 12.28], [-1.93, -1.93, 15.01], [-3.85, 0.0, 15.01], [-3.85, 0.0, 17.73], [-1.93, -1.93, 17.73], [-1.93, -1.93, 20.5], [-7.71, -15.42, 20.45], [-3.85, -3.85, 23.11], [-1.92, -1.93, 23.24], [-7.7, -11.57, 6.97], [-5.78, -13.5, 6.75], [-5.78, -13.49, 9.49], [-7.71, -11.57, 9.6], [-7.71, -11.56, 12.28], [-5.78, -13.49, 12.28], [-5.78, -13.49, 15.01], [-7.71, -11.56, 15.01], [-7.71, -11.56, 17.73], [-5.78, -13.49, 17.73], [-5.78, -13.49, 20.5], [-7.71, -11.56, 20.44], [-7.71, -15.41, 23.1], [-5.78, -13.49, 23.25], [-3.85, -11.57, 6.97], [-9.63, -13.5, 6.75], [-9.64, -13.49, 9.49], [-3.86, -11.57, 9.6], [-3.85, -11.56, 12.28], [-9.64, -13.49, 12.28], [-9.64, -13.49, 15.01], [-3.85, -11.56, 15.01], [-3.85, -11.56, 17.73], [-9.64, -13.49, 17.73], [-9.63, -13.49, 20.5], [-3.85, -11.56, 20.45], [0.0, -0.0, 23.05], [-9.64, -13.49, 23.26], [-5.1, -5.92, 54.72], [-6.39, -8.12, 53.03], [-7.69, -5.92, 50.98], [-5.14, -5.92, 48.96], [-6.43, -8.13, 47.26], [-7.7, -5.93, 44.27], [-8.99, -8.13, 42.57], [-6.42, -8.13, 40.54], [-7.71, -5.92, 38.52], [-9.0, -8.13, 36.82], [-6.41, -8.13, 33.83], [-7.7, -5.92, 32.13], [-5.16, -5.93, 30.09], [-6.41, -8.12, 28.09], [-7.72, -5.94, 26.41], [-8.95, -8.13, 54.72], [-10.25, -10.33, 53.03], [-3.84, -8.13, 50.98], [-8.99, -8.13, 48.96], [-10.28, -10.33, 47.26], [-3.84, -8.13, 44.27], [-5.13, -10.33, 42.57], [-10.27, -10.33, 40.54], [-3.85, -8.13, 38.52], [-5.14, -10.33, 36.82], [-10.27, -10.33, 33.83], [-3.85, -8.13, 32.13], [-8.99, -8.12, 30.11], [-10.26, -10.35, 28.07], [-3.85, -8.1, 26.38], [-8.95, -12.53, 54.72], [-10.25, -14.73, 53.03], [-3.84, -12.53, 50.98], [-8.99, -12.53, 48.96], [-10.28, -14.73, 47.26], [-3.84, -12.54, 44.27], [-5.13, -14.73, 42.57], [-10.27, -14.74, 40.54], [-3.85, -12.53, 38.52], [-5.14, -14.73, 36.82], [-10.27, -14.74, 33.83], [-3.85, -12.53, 32.13], [-9.0, -12.52, 30.11], [-10.26, -14.76, 28.08], [-3.86, -12.49, 26.39], [-5.1, -10.33, 54.72], [-6.39, -12.53, 53.03], [-7.69, -10.33, 50.98], [-5.14, -10.33, 48.96], [-6.43, -12.53, 47.26], [-7.7, -10.33, 44.27], [-8.99, -12.53, 42.57], [-6.42, -12.53, 40.54], [-7.71, -10.33, 38.52], [-9.0, -12.53, 36.82], [-6.41, -12.54, 33.83], [-7.7, -10.33, 32.13], [-5.15, -10.35, 30.1], [-6.4, -12.51, 28.08], [-7.72, -10.37, 26.39], [-5.1, -1.52, 54.72], [-6.39, -3.72, 53.03], [-7.69, -1.52, 50.98], [-5.14, -1.52, 48.96], [-6.43, -3.72, 47.26], [-7.7, -1.52, 44.27], [-1.28, -3.72, 42.57], [-6.42, -3.72, 40.54], [-7.71, -1.52, 38.52], [-1.29, -3.72, 36.82], [-6.41, -3.72, 33.83], [-7.7, -1.52, 32.13], [-5.16, -1.51, 30.1], [-6.41, -3.73, 28.09], [-7.72, -1.5, 26.4], [-5.1, -14.73, 54.72], [-2.54, -1.52, 53.03], [-7.69, -14.73, 50.98], [-5.14, -14.73, 48.96], [-2.57, -1.52, 47.26], [-7.7, -14.74, 44.27], [-5.13, -1.52, 42.57], [-2.56, -1.52, 40.54], [-7.71, -14.73, 38.52], [-5.14, -1.52, 36.82], [-2.56, -1.52, 33.83], [-7.7, -14.73, 32.13], [-5.14, -14.75, 30.11], [-2.55, -1.51, 28.07], [-7.71, -14.77, 26.38], [-1.25, -3.72, 54.72], [-2.54, -5.92, 53.03], [-3.84, -3.72, 50.98], [-1.28, -3.72, 48.96], [-2.57, -5.92, 47.26], [-3.84, -3.72, 44.27], [-5.13, -5.92, 42.57], [-2.56, -5.93, 40.54], [-3.85, -3.72, 38.52], [-5.14, -5.92, 36.82], [-2.56, -5.93, 33.83], [-3.85, -3.72, 32.13], [-1.28, -3.73, 30.12], [-2.55, -5.93, 28.06], [-3.85, -3.73, 26.38]], "largest_force_eV_per_A": 0.041}, "notes_on_the_results": {"warnings": ["Spin–orbit coupling may close or invert Bi₂Te₃'s gap, so its edges may be out by a few tenths of an eV.", "The comparison with measurements had no search of the whole zone, and took every spin–orbit shift from r²SCAN, so it doesn't test how the edges of Bi₂Te₃ are found here."]}, "run_times": ["structure search with the learned potential PET-MAD and D3 (217 atoms): 230 s on 16 vCPUs (AMD EPYC).", "r²SCAN+rVV10 potentials and edges of a bulk crystal in our DFT code, 2 runs (2 to 5 atoms): 5 to 7 s each on 16 vCPUs (AMD EPYC).", "HSE06 band edges of a bulk crystal in our DFT code, 2 runs (2 to 5 atoms): 6 to 10 s each on 16 vCPUs (AMD EPYC).", "r²SCAN+rVV10 relaxation of a slab in our DFT code, 3 runs (105 to 217 atoms): 133 to 1,045 s each on 16 vCPUs (AMD EPYC).", "r²SCAN+rVV10 single point of a slab in our DFT code, 3 runs (105 to 217 atoms): 119 to 493 s each on 16 vCPUs (AMD EPYC).", "HSE06 band edges of MgSe, at listed points and over the zone, in our DFT code (2 atoms): 5 s on 16 vCPUs (AMD EPYC).", "HSE06 band edges of Bi₂Te₃, at listed points and over the zone, in our DFT code (5 atoms): 14 s on 16 vCPUs (AMD EPYC).", "HSE06 band edges of Bi₂Te₃ over the zone, without and with spin–orbit coupling, each started from r²SCAN, in our DFT code (5 atoms): 174 s on 16 vCPUs (Intel Xeon)."]}